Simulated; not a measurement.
{"formula": "K3PS3", "space_group": "P2_13", "property": "band gap", "method": {"name": "HSE06, without phonons or spin–orbit coupling, but for the values that name the coupling", "program": "dft", "known_error": "In our tests on 150 semiconductors to which it gave 1 to 4 eV, HSE06 missed the measured gap by 0.3 eV on average, and was up to about 1 eV too narrow in ionic ones."}, "notes": ["HSE06's band edges were sought on its k-mesh, at points where the ground state's bands lie at or near their edges, and where its own levels pointed to a narrower gap. So a place that symmetry doesn't fix is usually taken from those bands, and is only rough.", "Coordinates of k are in the reciprocal axes of the conventional cell."], "values": {"band_gap_eV": 3.57, "gap_type": "indirect", "valence_top_at": "near k = (0.4, 0, 0)", "conduction_bottom_at": "near k = (0.47, 0.47, 0.4)", "least_direct_gap_eV": 3.68, "least_direct_gap_at": "near k = (0.33, 0.33, 0.33)", "band_gap_with_spin_orbit_eV": 3.57}, "structure": {"cell": {"a": 9.244}, "sites": [["K", "4a", 0.0757, 0.0757, 0.0757], ["K", "4a", 0.3117, 0.3117, 0.3117], ["K", "4a", 0.8093, 0.8093, 0.8093], ["P", "4a", 0.522, 0.522, 0.522], ["S", "12b", 0.011, 0.198, 0.4079]], "relaxed_in": "r²SCAN+rVV10", "starting_structure": "a guess, made by putting other elements into another crystal's structure, and relaxing or resizing it with learned potentials"}, "ground_state": {"method": "r²SCAN+rVV10", "program": "dft", "energy_above_hull_meV_per_atom": 15, "band_gap_eV": 2.9, "magnetic_order": "none"}, "notes_on_the_results": {"notes": ["Spin–orbit coupling doesn't change the gap in r²SCAN on this structure, and so is taken not to change HSE06's."]}, "run_times": {"this_property": ["HSE06 single point with band energies (28 atoms, 3×3×3 k-mesh, bands at 6 k-points): 76 s on 16 vCPUs (Intel Xeon).", "r²SCAN single point, 2 runs (28 atoms): 25 s (3×3×3 k-mesh) and 37 s (54 k-points) on 4 vCPUs (Intel Xeon).", "r²SCAN single point with band energies, 2 runs (28 atoms, 3×3×3 k-mesh): 13 s (bands at 41 k-points) and 23 s (bands at 32 k-points) on 16 vCPUs.", "r²SCAN+SOC single point with band energies (28 atoms, 3×3×3 k-mesh, with a search for the band edges over many further k-points): 3.1 min on 16 vCPUs (Intel Xeon).", "Together these used 84 vCPU-minutes.", "Of these, the runs added for a study of the band edges with spin–orbit coupling (methods run: r²SCAN, r²SCAN+SOC) used 64 vCPU-minutes.", "A calculation may also rest on runs that weren't added for it."]}}